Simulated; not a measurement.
{"series": "Adsorption of O on rutile TiO₂(110)", "what_changes": "how the surface is ended", "about": "These values are gathered from the members' own records, and the series may have further members that aren't given here. A pair of members is compared in the methods that have both. The methods disagree on it if two put it in opposite orders, each by more than any stated margin, and it's otherwise too close to tell if one is within that margin. Signs are counted likewise. A percentage is null where the mean size is within the margin. Agreement between methods doesn't show that they're right.", "quantities": [{"quantity": "adsorption energy, in eV", "methods_and_checks": ["Plane-wave PAW DFT, with one adsorbate in a periodic slab's cell. A learned potential proposed the poses, r²SCAN+rVV10 relaxed the best, and the other functionals took its lowest structure, which they relaxed again on metals and left as it was elsewhere, so another form may be lower in them. Each value is for the lowest structure found in which the adsorbate stays whole, counted from the clean slab and the free adsorbate, and is negative for binding. A member that reacted in every start, or in effect in its lowest structure, is missing. Reactions weren't searched for and no barrier was calculated, so a member with no remark on a lower product may be only metastable too. Members can also differ in their cell, as each one's coverage shows, and unlike surfaces in their slab's thickness and in how fully they're ended."], "members": [{"member": "bare rutile TiO₂(110)", "note": "0.9 per nm²; O bonded to the surface's Ti at 2.10 Å; its class is unchecked against measurements", "r²SCAN+rVV10": -1.99, "rev-vdW-DF2": -2.28, "RPBE-D3": -1.74, "HSE06-D3": -1.74, "ωB97M-V": -1.76}, {"member": "chlorinated rutile TiO₂(110), with 2.6 terminal Cl and 2.6 bridging Cl per nm²", "note": "0.9 per nm²; O bonded to the surface's Ti at 1.79 Å, with 3 Ti–Cl bonds of the slab opened, reaching below the outermost atoms; its class is unchecked against measurements", "r²SCAN+rVV10": -3.02, "rev-vdW-DF2": -3.46, "RPBE-D3": -3.12, "HSE06-D3": -2.9, "ωB97M-V": -3.09}, {"member": "fluorinated rutile TiO₂(110), with 5.2 terminal F and 5.2 bridging F per nm²", "note": "0.9 per nm²; O bonded to the surface's Ti at 1.96 Å, reaching below the outermost atoms; counted from a metastable form of the clean slab; its class is unchecked against measurements", "r²SCAN+rVV10": -1.35, "rev-vdW-DF2": -1.62, "RPBE-D3": -1.02, "HSE06-D3": -1.03, "ωB97M-V": -1.06}], "agreement": {"margin": 0.05, "all methods": {"on_each_member's_sign": {"agree": 3, "disagree": 0}, "on_each_pair's_order": {"agree": 3, "disagree": 0}}, "rev-vdW-DF2 against r²SCAN+rVV10": {"on_each_member's_sign": {"agree": 3, "disagree": 0}, "on_each_pair's_order": {"agree": 3, "disagree": 0}, "mean_difference": -0.333, "mean_absolute_difference_as_percent_of_the_mean_size": 15.7, "mean_absolute_difference_in_changes_between_members_as_percent_of_their_mean_size": 10.2}, "RPBE-D3 against r²SCAN+rVV10": {"on_each_member's_sign": {"agree": 3, "disagree": 0}, "on_each_pair's_order": {"agree": 3, "disagree": 0}, "mean_difference": 0.16, "mean_absolute_difference_as_percent_of_the_mean_size": 10.7, "mean_absolute_difference_in_changes_between_members_as_percent_of_their_mean_size": 25.7}, "HSE06-D3 against r²SCAN+rVV10": {"on_each_member's_sign": {"agree": 3, "disagree": 0}, "on_each_pair's_order": {"agree": 3, "disagree": 0}, "mean_difference": 0.23, "mean_absolute_difference_as_percent_of_the_mean_size": 10.8, "mean_absolute_difference_in_changes_between_members_as_percent_of_their_mean_size": 12.0}, "ωB97M-V against r²SCAN+rVV10": {"on_each_member's_sign": {"agree": 3, "disagree": 0}, "on_each_pair's_order": {"agree": 3, "disagree": 0}, "mean_difference": 0.15, "mean_absolute_difference_as_percent_of_the_mean_size": 9.3, "mean_absolute_difference_in_changes_between_members_as_percent_of_their_mean_size": 21.6}}}]}